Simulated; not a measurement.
{"material": "Fm-3m ZrO₂(111) on Pnnm RuAs₂(010)", "family": "junctions of semiconductors and insulators", "design": {"substrate": "RuAs2", "film": "ZrO2 Fm-3m", "fit": 1}, "method": "One abrupt interface between two stoichiometric slabs in vacuum, at 0 K, with the film strained to the substrate. Indices are on the axes of each space group's standard setting. Each crystal was relaxed beforehand in r²SCAN+rVV10 in VASP. The learned potential PET-MAD ranked its faces and endings, and with D3 chose the arrangement, and but for magnetic metals and some other magnets set the film's thinning and inner displacements and each slab's far face, which DFT holds as they are. r²SCAN+rVV10 in our DFT code (PAW, 480 eV, dipole correction) relaxed up to 6 Å on each side of the interface, and the same atoms of each slab alone, for up to three pairs of endings. The values are those of the pair with the highest work of separation less the cost of its two cuts, which is the potential's less what the bare slabs gain in DFT. Band edges are those of the unstrained bulk crystals in HSE06, plus any spin–orbit shift from r²SCAN in VASP, lined up by the atoms' potentials in each slab's middle, and followed to the interface along any field there.", "check_against_measurements": {"summary": "The valence offsets were compared with published measurements on 103 pairs, whatever face was measured, and the conduction offsets on 40, many of them derived from measured gaps. They were 0.91 and 0.93 eV off (root mean square). Half of the valence offsets were within 0.38 eV, but 19 missed by over 1 eV, and the worst by 3.9 eV. Sorted afterwards, those with a face that is said to be made neutral by a partly filled plane, or with a warning of a field, did no better than predicting no change, and those with a gap of over 6 eV were about 1.2 eV off. The work and the dipole are unchecked. About a fifth of the library was added after this comparison: most of its magnets, ordered alloys and semimetals, every crystal of over 24 atoms, and those with Pr, Nd or a noble gas.", "properties": {"valence offset": {"bar": "missed, with a mean error in a change of 0.92 eV, against a bar of 0.35 and 1.76 for predicting no change", "least_change_taken_as_resolved": "0.95 eV"}, "conduction offset": {"bar": "missed, with a mean error in a change of 0.70 eV, against a bar of 0.35 and 1.42 for predicting no change", "least_change_taken_as_resolved": "0.95 eV"}}}, "known_limit": "Our DFT code often warns that a k-mesh, which is shifted off Γ, lacks the crystal's symmetry. For 107 bulk crystals with that warning, the HSE06 gaps were within 0.1 eV of VASP's. Its effect on the slabs is untested.", "warnings": ["Nothing tests how far the two crystals would react in time, or whether this interface could be grown. Other faces, endings or oxygen contents can give very different values."], "substrate": {"formula": "RuAs2", "space_group": "Pnnm", "lattice_lengths_A": [5.427, 6.193, 2.992], "face": "(010)", "cells_in_the_ending": 1, "outer_planes_before_relaxing": "As, Ru at 0.8 Å, As at 1.7 Å", "on_the_relaxed_bare_face": "each element's outermost atom lies at a depth of 0.0 Å for As and 1.0 Å for Ru", "hse06_gap_eV": 1.0, "r2scan_rvv10_gap_without_spin_orbit_coupling_eV": 0.62, "spin_orbit_coupling_included": true, "bare_ionisation_energy_eV": 5.89, "bare_electron_affinity_eV": 4.89}, "film": {"formula": "ZrO2", "space_group": "Fm-3m", "lattice_lengths_A": [5.081, 5.081, 5.081], "face": "(111)", "cells_in_the_ending": 1, "outer_planes_before_relaxing": "O, Zr at 0.7 Å, O at 1.5 Å, O at 2.9 Å", "on_the_relaxed_bare_face": "each element's outermost atom lies at a depth of 0.0 Å for O and 0.8 Å for Zr", "note": "The lattice lengths are the unstrained crystal's, and the bare levels the strained film's.", "hse06_gap_eV": 5.0, "r2scan_rvv10_gap_without_spin_orbit_coupling_eV": 3.89, "spin_orbit_coupling_included": true, "bare_ionisation_energy_eV": 8.0, "bare_electron_affinity_eV": 3.0}, "fit": "3 cells of ZrO₂(111) on 2 of RuAs₂(010), with [11-2] along [001], in 32.5 Å² and 111 atoms; the film is strained by +0.7% and −3.9% in the plane and +2.0% along its normal", "values": {"valence_offset_eV": -2.1, "conduction_offset_eV": 1.9, "work_of_separation_J_per_m2": 0.67, "shortest_distance_across_A": 2.25, "interface_dipole_eV": 0.01, "alignment": "straddling (type I), with the lower conduction edge in RuAs₂ and the higher valence edge in RuAs₂"}, "standard_errors": {}, "definitions": {"valence_offset_eV": "The film's valence edge less the substrate's.", "conduction_offset_eV": "The film's conduction edge less the substrate's.", "work_of_separation_J_per_m2": "The energy to part the interface into two relaxed slabs, with the film still strained.", "shortest_distance_across_A": "The shortest distance between an atom of the substrate and one of the film.", "interface_dipole_eV": "How far joining raises the film's levels against the substrate's, from where a common vacuum level puts them."}, "search": ["the learned potential PET-MAD, with D3's dispersion, relaxed 32 placings, and has a work of separation of 0.82 J/m² for this one", "RuAs₂ ends, before relaxing and in one cell of its face, in As, Ru at 0.8 Å, As at 1.7 Å", "ZrO₂ ends, before relaxing and in one cell of its face, in O, Zr at 0.7 Å, O at 1.5 Å, O at 2.9 Å"], "other_endings": [], "bonding": "shortest distance across 2.25 Å (O–Ru, the film's atom first); contacts within 1.17 times their covalent radii and 0.7 Å of both atoms' shortest: O–Ru 3.1 per nm² at 2.25 Å, Zr–As 6.2 per nm² at 2.85–2.90 Å", "structure": {"cell_A": [[-5.983, 0.0, 0.0], [-2.992, -5.427, 0.0], [0.0, 0.0, 57.6]], "symbols": "As Ru As As Ru As As Ru As As Ru As As Ru As As Ru As As Ru As As Ru As As Ru As As Ru As As Ru As As Ru As As Ru As As Ru As As Ru As As Ru As O Zr O O Zr O O Zr O O Zr O O Zr O O Zr O O Zr O O Zr O O Zr O O Zr O O Zr O O Zr O O Zr O O Zr O O Zr O O Zr O O Zr O O Zr O O Zr O O Zr O O Zr O", "substrate_atoms": 48, "positions_from_the_learned_potential_A": [[-5.98, -0.9, 6.55], [-4.49, -2.64, 7.49], [-5.98, -4.47, 8.21], [-4.48, -1.78, 9.67], [-5.98, -5.42, 10.49], [-4.48, -3.65, 11.32], [-5.98, -0.93, 12.75], [-4.49, -2.71, 13.57], [-5.98, -4.5, 14.4], [-4.49, -1.79, 15.84], [-2.99, 0.0, 16.67], [-4.49, -3.64, 17.5], [-5.98, -0.93, 18.94], [-4.49, -2.71, 19.77], [-5.98, -4.5, 20.59], [-4.49, -1.79, 22.04], [-2.99, 0.0, 22.86], [-4.49, -3.64, 23.69], [-5.99, -0.93, 25.11], [-4.49, -2.7, 25.94], [-5.99, -4.49, 26.8], [-4.49, -1.7, 28.16], [-5.99, -5.35, 29.05], [-4.44, -3.58, 29.68], [-2.99, -0.9, 6.55], [-1.5, -2.64, 7.49], [-2.98, -4.47, 8.21], [-1.49, -1.78, 9.67], [-8.97, -5.42, 10.49], [-7.47, -3.65, 11.32], [-2.99, -0.93, 12.75], [-7.48, -2.71, 13.57], [-2.99, -4.5, 14.4], [-1.5, -1.79, 15.84], [0.0, 0.0, 16.67], [-7.48, -3.64, 17.5], [-2.99, -0.93, 18.94], [-7.48, -2.71, 19.77], [-2.99, -4.5, 20.59], [-1.5, -1.79, 22.04], [0.0, 0.0, 22.86], [-7.48, -3.64, 23.69], [-2.99, -0.92, 25.13], [-1.5, -2.71, 25.95], [-2.99, -4.52, 26.75], [-1.51, -1.75, 28.22], [-3.0, -5.39, 28.99], [-7.56, -3.59, 29.79], [-3.7, -2.78, 51.05], [-4.75, -4.6, 50.22], [-2.7, -4.59, 49.45], [-4.78, -4.59, 48.04], [-2.77, -4.59, 47.27], [-3.76, -2.78, 46.51], [-2.83, -4.59, 45.05], [-3.81, -2.78, 44.29], [-4.79, -4.59, 43.53], [-3.83, -2.78, 42.06], [-4.81, -4.59, 41.3], [-2.8, -4.59, 40.54], [-4.83, -4.59, 39.07], [-2.82, -4.59, 38.31], [-3.8, -2.78, 37.55], [-2.88, -4.64, 36.02], [-3.85, -2.82, 35.31], [-4.96, -4.46, 34.51], [-3.7, -2.98, 32.97], [-4.93, -4.6, 32.3], [-0.17, -0.03, 31.15], [-0.7, -0.97, 51.05], [-1.76, -2.79, 50.22], [-5.69, -2.78, 49.45], [-1.78, -2.78, 48.04], [-5.76, -2.78, 47.27], [-0.77, -0.97, 46.51], [-5.82, -2.78, 45.05], [-0.82, -0.97, 44.29], [-1.8, -2.78, 43.53], [-0.84, -0.97, 42.06], [-1.82, -2.78, 41.3], [-5.79, -2.78, 40.54], [-1.83, -2.78, 39.07], [-5.81, -2.78, 38.31], [-0.81, -0.97, 37.55], [-5.85, -2.75, 36.11], [-0.85, -1.01, 35.39], [-1.82, -2.79, 34.63], [-1.01, -0.86, 33.27], [-1.78, -2.57, 32.45], [-5.84, -2.73, 31.83], [-6.69, -4.59, 51.05], [-4.75, -0.98, 50.22], [-2.7, -0.97, 49.45], [-4.78, -0.97, 48.04], [-2.77, -0.97, 47.27], [-6.75, -4.59, 46.51], [-2.83, -0.97, 45.05], [-6.8, -4.59, 44.29], [-4.79, -0.97, 43.53], [-6.82, -4.59, 42.06], [-4.81, -0.97, 41.3], [-2.8, -0.97, 40.54], [-4.83, -0.97, 39.07], [-2.82, -0.97, 38.31], [-6.79, -4.59, 37.55], [-2.85, -0.95, 36.06], [-6.85, -4.6, 35.31], [-4.78, -1.07, 34.47], [-7.04, -4.57, 33.0], [-4.83, -1.01, 32.32], [-2.92, -0.92, 31.4]], "relaxed_positions_A": [[-5.98, -0.9, 6.55], [-4.49, -2.64, 7.49], [-5.98, -4.47, 8.21], [-4.48, -1.78, 9.67], [-5.98, -5.42, 10.49], [-4.48, -3.65, 11.32], [-5.98, -0.93, 12.75], [-4.49, -2.71, 13.57], [-5.98, -4.5, 14.4], [-4.49, -1.79, 15.84], [-2.99, 0.0, 16.67], [-4.49, -3.64, 17.5], [-5.98, -0.93, 18.94], [-4.49, -2.71, 19.77], [-5.98, -4.5, 20.59], [-4.49, -1.79, 22.04], [-2.99, 0.0, 22.86], [-4.49, -3.64, 23.69], [-5.99, -0.94, 25.11], [-4.49, -2.71, 25.95], [-5.99, -4.49, 26.81], [-4.5, -1.72, 28.2], [-5.99, -5.34, 29.02], [-4.43, -3.59, 29.75], [-2.99, -0.9, 6.55], [-1.5, -2.64, 7.49], [-2.98, -4.47, 8.21], [-1.49, -1.78, 9.67], [-8.97, -5.42, 10.49], [-7.47, -3.65, 11.32], [-2.99, -0.93, 12.75], [-7.48, -2.71, 13.57], [-2.99, -4.5, 14.4], [-1.5, -1.79, 15.84], [0.0, 0.0, 16.67], [-7.48, -3.64, 17.5], [-2.99, -0.93, 18.94], [-7.48, -2.71, 19.77], [-2.99, -4.5, 20.59], [-1.5, -1.79, 22.04], [0.0, 0.0, 22.86], [-7.48, -3.64, 23.69], [-2.99, -0.93, 25.14], [-1.5, -2.71, 25.95], [-3.0, -4.52, 26.76], [-1.51, -1.75, 28.22], [-3.01, -5.38, 28.96], [-7.57, -3.58, 29.81], [-3.67, -2.78, 51.15], [-4.73, -4.59, 50.32], [-2.68, -4.59, 49.55], [-4.75, -4.59, 48.14], [-2.75, -4.59, 47.37], [-3.74, -2.78, 46.61], [-2.81, -4.59, 45.15], [-3.79, -2.78, 44.39], [-4.77, -4.59, 43.63], [-3.81, -2.78, 42.16], [-4.79, -4.59, 41.4], [-2.78, -4.59, 40.64], [-4.8, -4.59, 39.16], [-2.79, -4.59, 38.4], [-3.77, -2.78, 37.64], [-2.87, -4.63, 36.13], [-3.84, -2.81, 35.38], [-4.94, -4.46, 34.61], [-3.68, -2.98, 33.08], [-4.9, -4.61, 32.37], [-0.15, -0.07, 31.2], [-0.68, -0.97, 51.15], [-1.74, -2.78, 50.32], [-5.67, -2.78, 49.55], [-1.76, -2.78, 48.14], [-5.74, -2.78, 47.37], [-0.75, -0.97, 46.61], [-5.8, -2.78, 45.15], [-0.8, -0.97, 44.39], [-1.78, -2.78, 43.63], [-0.81, -0.97, 42.16], [-1.8, -2.78, 41.4], [-5.77, -2.78, 40.64], [-1.81, -2.78, 39.16], [-5.78, -2.78, 38.4], [-0.78, -0.97, 37.64], [-5.83, -2.75, 36.22], [-0.84, -1.0, 35.48], [-1.79, -2.77, 34.71], [-0.99, -0.85, 33.35], [-1.77, -2.56, 32.51], [-5.83, -2.74, 31.96], [-6.66, -4.59, 51.15], [-4.73, -0.97, 50.32], [-2.68, -0.97, 49.55], [-4.75, -0.97, 48.14], [-2.75, -0.97, 47.37], [-6.73, -4.59, 46.61], [-2.81, -0.97, 45.15], [-6.78, -4.59, 44.39], [-4.77, -0.97, 43.63], [-6.8, -4.59, 42.16], [-4.79, -0.97, 41.4], [-2.78, -0.97, 40.64], [-4.8, -0.97, 39.16], [-2.79, -0.97, 38.4], [-6.77, -4.59, 37.64], [-2.84, -0.95, 36.17], [-6.84, -4.6, 35.37], [-4.77, -1.08, 34.57], [-7.04, -4.58, 33.1], [-4.82, -1.0, 32.4], [-2.91, -0.91, 31.49]], "largest_force_eV_per_A": 0.044}, "run_times": ["structure search with the learned potential PET-MAD and D3 (111 atoms): 231 s on 16 vCPUs (AMD EPYC).", "r²SCAN+rVV10 potentials and edges of a bulk crystal in our DFT code, 2 runs (3 to 6 atoms): 3 to 9 s each on 16 vCPUs (AMD EPYC).", "HSE06 band edges of a bulk crystal in our DFT code, 2 runs (3 to 6 atoms): 7 to 8 s each on 16 vCPUs (AMD EPYC, Intel Xeon).", "r²SCAN+rVV10 relaxation of a slab in our DFT code, 3 runs (48 to 111 atoms): 78 to 750 s each on 16 vCPUs (AMD EPYC, Intel Xeon).", "r²SCAN+rVV10 single point of a slab in our DFT code, 3 runs (48 to 111 atoms): 35 to 152 s each on 16 vCPUs (AMD EPYC, Intel Xeon)."]}